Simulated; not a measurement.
{"title": "Ordered monolayers of R–CH=CH₂ (R = biphenyl-4-yl) on Si(111), with one H on each top Si atom", "method": "Plane-wave PAW DFT in VASP 6.6.1, at 0 K with no vibrations. rev-vdW-DF2 relaxed the structures, and r²SCAN+rVV10, optB88-vdW and BEEF-vdW are single points on those. The three vdW-DFs use VASP's recommended PAW datasets at 500 eV, and r²SCAN+rVV10 harder ones at 600 eV. The single points have real-space projectors, a dipole correction and on a metal a finer mesh of k-points than the relaxations. Smearing is Gaussian, of 0.15 eV on a metal and otherwise 0.03, and energies are extrapolated to none. At each density, rigid molecules with extended chains were packed from random starts, the learned potential PET-MAD-S with D3 relaxed and varied the best of those, and DFT relaxed the lowest few. The free molecule is the lowest of up to four conformers, with its chain extended.", "known_errors": "This kind of calculation missed our marks against measured monolayers, each of which was compared at its measured density, or else at the one with the lowest energy per molecule. For 33 layers the change of work function was off by 0.5 to 0.6 eV (69 to 87%, by the functional), mostly too negative, which is about as poor as guessing one value. Only 8 of those were measured from a clean face, and there rev-vdW-DF2 was off by 0.4 eV (56%). The tilts of 22 were off by 23° (109%), mostly too large. The thicknesses of 13 were off by 18%, and the densities of 18 by 19%, both mostly too small. The energies are unchecked. A second, harder search of 55 random layers found a packing over 0.1 eV lower for 3 of them, by up to 0.3 eV (16%). It moved their changes of work function, which depend strongly on the packing, by about 0.14 eV (12%) on average, and by up to 1.6 eV. Finer k-points moved 16 layers' energies by at most 0.02 eV (0.3% on average). The layer is a perfect crystal with at most three molecules in its cell, on a flat face. So small a cell can space the heads unevenly, which overstates a layer's crowding. A real layer has disordered chains, domains and pinholes, and may rebuild the face, as thiolates do on Cu, Ag and Au by binding adatoms. The search started from the stated form of the head, with acidic protons free to move, so another form may be lower. No barrier to forming the layer, or to its falling apart, was calculated. The energies leave out the entropy that a gas loses on binding, and any solvent, so they don't by themselves say which density forms. ", "face": {"name": "Si(111), with one H on each top Si atom", "made": "The slab was cut from the bulk crystal, with 3 bilayers and an H-capped back. The lowest bilayer and its H are held. It keeps the lattice constants of r²SCAN+rVV10, and was relaxed again in each layer's own cell."}, "molecule": {"formula": "C₁₄H₁₂", "smiles": "C=Cc1ccc(cc1)c1ccccc1", "R": "biphenyl-4-yl"}, "equation": "Si–H* + R–CH=CH₂ → Si–CH₂CH₂R*", "notation": "* marks what is on the face, and a negative energy is downhill from the clean face and the gas. A tilt is from the face's normal, and the thickness runs from the clean face's highest atom to each molecule's highest, both other than H, and is averaged over the cell's molecules. The change of work function is that of the vacuum level over the face, against that under the slab. It leaves out band bending.", "layers": [{"molecules_per_nm²": 5.21, "area_per_molecule_Å²": 19.2, "molecules_in_the_cell": 2, "k_points": "3×3", "energy_of_the_equation_per_molecule_eV": {"rev-vdW-DF2": -1.66, "r²SCAN+rVV10": -1.78, "optB88-vdW": -1.94, "BEEF-vdW": -0.92}, "energy_per_area_in_rev-vdW-DF2_eV_per_nm²": -8.7, "change_of_work_function_eV": {"rev-vdW-DF2": -0.69, "r²SCAN+rVV10": -0.67, "optB88-vdW": -0.7, "BEEF-vdW": -0.71}, "tilt_of_each_tail_degrees": [6, 5], "thickness_Å": 11.3, "each_molecule's_bonds_to_the_face_Å": ["C–Si 1.93", "C–Si 1.92"], "packings_relaxed_with_the_potential": 80, "DFT's_other_packings_above_it_eV_per_molecule": [0.11, 0.14]}, {"molecules_per_nm²": 3.91, "area_per_molecule_Å²": 25.6, "molecules_in_the_cell": 2, "k_points": "2×3", "energy_of_the_equation_per_molecule_eV": {"rev-vdW-DF2": -2.04, "r²SCAN+rVV10": -2.12, "optB88-vdW": -2.29, "BEEF-vdW": -1.73}, "energy_per_area_in_rev-vdW-DF2_eV_per_nm²": -8.0, "change_of_work_function_eV": {"rev-vdW-DF2": -0.46, "r²SCAN+rVV10": -0.45, "optB88-vdW": -0.46, "BEEF-vdW": -0.46}, "tilt_of_each_tail_degrees": [24, 24], "thickness_Å": 10.7, "each_molecule's_bonds_to_the_face_Å": ["C–Si 1.91", "C–Si 1.91"], "packings_relaxed_with_the_potential": 80, "DFT's_other_packings_above_it_eV_per_molecule": [0.04, 0.13]}, {"molecules_per_nm²": 3.13, "area_per_molecule_Å²": 32.0, "molecules_in_the_cell": 2, "k_points": "2×3", "energy_of_the_equation_per_molecule_eV": {"rev-vdW-DF2": -1.89, "r²SCAN+rVV10": -1.96, "optB88-vdW": -2.13, "BEEF-vdW": -1.6}, "energy_per_area_in_rev-vdW-DF2_eV_per_nm²": -5.9, "change_of_work_function_eV": {"rev-vdW-DF2": -0.37, "r²SCAN+rVV10": -0.35, "optB88-vdW": -0.37, "BEEF-vdW": -0.36}, "tilt_of_each_tail_degrees": [43, 47], "thickness_Å": 9.3, "each_molecule's_bonds_to_the_face_Å": ["C–Si 1.91", "C–Si 1.91"], "packings_relaxed_with_the_potential": 80, "DFT's_other_packings_above_it_eV_per_molecule": [0.03, 0.03]}], "between_the_densities": {"molecules_per_nm²_with_the_lowest_energy_per_molecule": {"rev-vdW-DF2": 3.91, "r²SCAN+rVV10": 3.91, "optB88-vdW": 3.91, "BEEF-vdW": 3.91}, "one_density_is_within_0.05_eV_of_the_lowest_in_every_method": true, "energy_of_each_added_molecule_eV": {"from 3.13 to 3.91 per nm²": {"rev-vdW-DF2": -2.7, "r²SCAN+rVV10": -2.8, "optB88-vdW": -3.0, "BEEF-vdW": -2.2}, "from 3.91 to 5.21 per nm²": {"rev-vdW-DF2": -0.5, "r²SCAN+rVV10": -0.8, "optB88-vdW": -0.9, "BEEF-vdW": 1.5}}, "note": "An added molecule's energy is a small difference between two layers, which magnifies their errors several times."}, "structure_of_one_layer": {"molecules_per_nm²": 3.91, "cell_Å": [[-3.844, 6.657, 0.0], [-5.766, -3.329, 0.0], [0.0, 0.0, 42.0]], "atoms_Å": ["Si -5.77 1.11 2.50 held", "H -5.77 1.11 1.00 held", "Si -1.92 3.33 3.28 held", "Si -3.84 -0.00 5.64", "Si -5.76 -1.11 6.44", "Si -1.89 -1.10 8.80", "Si -3.82 -2.23 9.54", "H -3.80 -2.26 11.05", "Si -3.84 -2.22 2.50 held", "H -3.84 -2.22 1.00 held", "Si 0.00 0.00 3.28 held", "Si -5.77 3.33 5.64", "Si -7.69 2.22 6.43", "Si -3.85 2.23 8.78", "Si -5.76 1.13 9.60", "Si -1.92 1.11 2.50 held", "H -1.92 1.11 1.00 held", "Si -3.84 0.00 3.28 held", "Si -0.00 0.00 5.64", "Si -1.92 -1.11 6.44", "Si -7.68 2.20 8.78", "Si -3.82 4.44 9.60", "Si -3.84 4.44 2.50 held", "H -3.84 4.44 1.00 held", "Si -5.77 3.33 3.28 held", "Si -1.92 3.32 5.64", "Si -3.85 2.22 6.43", "Si -5.74 -1.09 8.80", "Si -1.92 1.13 9.54", "H -1.93 1.17 11.05", "C -5.98 1.11 11.50", "C -4.84 0.55 12.37", "C -5.33 0.25 13.77", "C -5.00 1.07 14.86", "C -5.52 0.80 16.13", "C -6.39 -0.28 16.35", "C -6.71 -1.10 15.25", "C -6.18 -0.84 13.99", "C -6.93 -0.57 17.70", "C -7.01 0.44 18.68", "C -7.48 0.16 19.96", "C -7.88 -1.14 20.30", "C -7.82 -2.15 19.34", "C -7.35 -1.87 18.06", "H -6.26 2.12 11.85", "H -6.88 0.48 11.66", "H -4.00 1.26 12.41", "H -4.45 -0.38 11.92", "H -4.34 1.93 14.72", "H -5.22 1.44 16.96", "H -7.38 -1.95 15.37", "H -6.44 -1.50 13.15", "H -6.73 1.47 18.43", "H -7.54 0.97 20.70", "H -8.24 -1.36 21.31", "H -8.13 -3.16 19.59", "H -7.27 -2.68 17.34", "C -3.96 4.26 11.50", "C -3.85 5.53 12.37", "C -4.37 5.28 13.76", "C -3.51 5.18 14.87", "C -4.02 4.89 16.13", "C -5.40 4.69 16.34", "C -6.25 4.81 15.23", "C -5.74 5.10 13.97", "C -5.94 4.39 17.69", "C -7.27 4.70 18.03", "C -7.76 4.45 19.31", "C -6.94 3.88 20.28", "C -5.62 3.56 19.96", "C -5.12 3.81 18.68", "H -4.96 3.81 11.66", "H -3.24 3.50 11.86", "H -4.43 6.35 11.90", "H -2.80 5.87 12.41", "H -2.43 5.32 14.74", "H -3.33 4.85 16.98", "H -7.33 4.65 15.34", "H -6.43 5.18 13.12", "H -7.92 5.18 17.30", "H -8.80 4.71 19.55", "H -7.32 3.70 21.29", "H -4.96 3.10 20.71", "H -4.09 3.52 18.45"]}, "run_times": ["rev-vdW-DF2 relaxation of a molecule in VASP, with the learned potential PET-MAD-S choosing the steps (26 atoms): 326 s on 32 vCPUs (AMD EPYC).", "single points of a molecule in VASP, in rev-vdW-DF2, optB88-vdW, BEEF-vdW (26 atoms): 301 s on 32 vCPUs (AMD EPYC).", "single points of a molecule in VASP, in r²SCAN+rVV10 (26 atoms): 720 s on 32 vCPUs (AMD EPYC).", "search over packings with the learned potential PET-MAD-S and D3, 3 runs (76 to 92 atoms): 476 to 697 s each on 32 vCPUs (AMD EPYC, Intel Xeon).", "rev-vdW-DF2 relaxation in VASP, with the learned potential PET-MAD-S choosing the steps, 9 runs (76 to 92 atoms): 264 to 1,083 s each on 32 vCPUs (AMD EPYC).", "rev-vdW-DF2 relaxation in VASP, with the learned potential PET-MAD-S choosing the steps, 7 runs (24 to 40 atoms): 260 to 399 s each on 16 vCPUs (AMD EPYC).", "single points in VASP, in rev-vdW-DF2, optB88-vdW, BEEF-vdW, 3 runs (76 to 92 atoms): 289 to 462 s each on 32 vCPUs (AMD EPYC).", "single points in VASP, in r²SCAN+rVV10, 6 runs (24 to 92 atoms): 161 to 470 s each on 32 vCPUs (AMD EPYC, Intel Xeon).", "single points in VASP, in rev-vdW-DF2, with spin, 3 runs (76 to 92 atoms): 264 to 335 s each on 32 vCPUs (AMD EPYC).", "single points in VASP, in rev-vdW-DF2, optB88-vdW, BEEF-vdW, 3 runs (24 to 40 atoms): 279 to 430 s each on 16 vCPUs (AMD EPYC, Intel Xeon)."]}